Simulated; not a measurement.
{"material": "Pnna GeAsSe(001) on Fm-3m Na₂Se(110)", "family": "junctions of semiconductors and insulators", "design": {"substrate": "Na2Se", "film": "GeAsSe", "fit": 1}, "method": "One abrupt interface between two stoichiometric slabs in vacuum, at 0 K, with the film strained to the substrate. Indices are on the axes of each space group's standard setting. Each crystal was relaxed beforehand in r²SCAN+rVV10 in VASP. The learned potential PET-MAD ranked its faces and endings, and with D3 chose the arrangement, and but for magnetic metals and some other magnets set the film's thinning and inner displacements and each slab's far face, which DFT holds as they are. r²SCAN+rVV10 in our DFT code (PAW, 480 eV, dipole correction) relaxed up to 6 Å on each side of the interface, and the same atoms of each slab alone, for up to three pairs of endings. The values are those of the pair with the highest work of separation less the cost of its two cuts, which is the potential's less what the bare slabs gain in DFT. Band edges are those of the unstrained bulk crystals in HSE06, plus any spin–orbit shift from r²SCAN in VASP, lined up by the atoms' potentials in each slab's middle, and followed to the interface along any field there.", "check_against_measurements": {"summary": "The valence offsets were compared with published measurements on 103 pairs, whatever face was measured, and the conduction offsets on 40, many of them derived from measured gaps. They were 0.91 and 0.93 eV off (root mean square). Half of the valence offsets were within 0.38 eV, but 19 missed by over 1 eV, and the worst by 3.9 eV. Sorted afterwards, those with a face that is said to be made neutral by a partly filled plane, or with a warning of a field, did no better than predicting no change, and those with a gap of over 6 eV were about 1.2 eV off. The work and the dipole are unchecked. About a fifth of the library was added after this comparison: most of its magnets, ordered alloys and semimetals, every crystal of over 24 atoms, and those with Pr, Nd or a noble gas.", "properties": {"valence offset": {"bar": "missed, with a mean error in a change of 0.92 eV, against a bar of 0.35 and 1.76 for predicting no change", "least_change_taken_as_resolved": "0.95 eV"}, "conduction offset": {"bar": "missed, with a mean error in a change of 0.70 eV, against a bar of 0.35 and 1.42 for predicting no change", "least_change_taken_as_resolved": "0.95 eV"}}}, "known_limit": "Our DFT code often warns that a k-mesh, which is shifted off Γ, lacks the crystal's symmetry. For 107 bulk crystals with that warning, the HSE06 gaps were within 0.1 eV of VASP's. Its effect on the slabs is untested.", "warnings": ["Nothing tests how far the two crystals would react in time, or whether this interface could be grown. Other faces, endings or oxygen contents can give very different values."], "substrate": {"formula": "Na2Se", "space_group": "Fm-3m", "lattice_lengths_A": [6.736, 6.736, 6.736], "face": "(110)", "cells_in_the_ending": 1, "outer_planes_before_relaxing": "Na₂Se, Na₂Se at 2.4 Å", "on_the_relaxed_bare_face": "each element's outermost atom lies at a depth of 0.0 Å for Se and 0.0 Å for Na", "hse06_gap_eV": 2.95, "r2scan_rvv10_gap_without_spin_orbit_coupling_eV": 2.66, "spin_orbit_coupling_included": true, "bare_ionisation_energy_eV": 5.27, "bare_electron_affinity_eV": 2.33}, "film": {"formula": "GeAsSe", "space_group": "Pnna", "lattice_lengths_A": [5.091, 10.189, 11.843], "face": "(001)", "cells_in_the_ending": 1, "outer_planes_before_relaxing": "As₂Se₂, Ge₃ at 1.6 Å, Ge at 1.8 Å", "on_the_relaxed_bare_face": "each element's outermost atom lies at a depth of 0.0 Å for Se, 0.3 Å for As and 1.5 Å for Ge", "note": "The lattice lengths are the unstrained crystal's, and the bare levels the strained film's.", "hse06_gap_eV": 2.28, "r2scan_rvv10_gap_without_spin_orbit_coupling_eV": 1.83, "spin_orbit_coupling_included": true, "bare_ionisation_energy_eV": 6.07, "bare_electron_affinity_eV": 3.79}, "fit": "3 cells of GeAsSe(001) on 5 of Na₂Se(110), with [110] along [1-11], in 160.4 Å² and 264 atoms; the film is strained by +4.6% and −1.4% in the plane and −1.6% along its normal", "values": {"valence_offset_eV": -0.44, "conduction_offset_eV": -1.11, "work_of_separation_J_per_m2": 0.25, "shortest_distance_across_A": 3.0, "interface_dipole_eV": 0.36, "alignment": "staggered (type II), with the lower conduction edge in GeAsSe and the higher valence edge in Na₂Se"}, "standard_errors": {}, "definitions": {"valence_offset_eV": "The film's valence edge less the substrate's.", "conduction_offset_eV": "The film's conduction edge less the substrate's.", "work_of_separation_J_per_m2": "The energy to part the interface into two relaxed slabs, with the film still strained.", "shortest_distance_across_A": "The shortest distance between an atom of the substrate and one of the film.", "interface_dipole_eV": "How far joining raises the film's levels against the substrate's, from where a common vacuum level puts them."}, "search": ["the learned potential PET-MAD, with D3's dispersion, relaxed 32 placings, and has a work of separation of 0.33 J/m² for this one", "Na₂Se ends, before relaxing and in one cell of its face, in Na₂Se, Na₂Se at 2.4 Å", "GeAsSe ends, before relaxing and in one cell of its face, in As₂Se₂, Ge₃ at 1.6 Å, Ge at 1.8 Å"], "other_endings": [], "bonding": "shortest distance across 3.00 Å (Se–Na, the film's atom first); contacts within 1.17 times their covalent radii and 0.7 Å of both atoms' shortest: Se–Na 4.4 per nm² at 3.00–3.32 Å", "structure": {"cell_A": [[-9.526, 6.736, 0.0], [-4.763, -13.471, 0.0], [0.0, 0.0, 53.76]], "symbols": "Na Na Se Na Na Se Na Na Se Na Na Se Na Na Se Na Na Se Na Na Se Na Na Se Na Na Se Na Na Se Na Na Se Na Na Se Na Na Se Na Na Se Na Na Se Na Na Se Na Na Se Na Na Se Na Na Se Na Na Se Na Na Se Na Na Se Na Na Se Na Na Se Na Na Se Na Na Se Na Na Se Na Na Se Na Na Se Na Na Se Na Na Se Na Na Se Na Na Se Na Na Se Na Na Se Na Na Se Na Na Se Na Na Se Na Na Se Na Na Se Se Se As As Ge Ge Ge Ge As As Se Se Se Se As As Ge Ge Ge Ge As As Se Se Se Se As As Ge Ge Ge Ge As As Se Se Se Se As As Ge Ge Ge Ge As As Se Se Se Se As As Ge Ge Ge Ge As As Se Se Se Se As As Ge Ge Ge Ge As As Se Se Se Se As As Ge Ge Ge Ge As As Se Se Se Se As As Ge Ge Ge Ge As As Se Se Se Se As As Ge Ge Ge Ge As As Se Se Se Se As As Ge Ge Ge Ge As As Se Se Se Se As As Ge Ge Ge Ge As As Se Se Se Se As As Ge Ge Ge Ge As As Se Se", "substrate_atoms": 120, "positions_from_the_learned_potential_A": [[-9.52, -1.83, 6.66], [-9.52, -4.91, 6.65], [-7.14, -3.37, 6.66], [-7.14, -5.04, 8.99], [-7.15, -1.7, 8.98], [-9.53, -6.74, 8.9], [-9.53, -1.68, 11.35], [-9.53, -5.05, 11.35], [-7.14, -3.37, 11.35], [-7.14, -5.05, 13.73], [-7.14, -1.68, 13.73], [-9.53, -6.74, 13.73], [-9.53, -1.68, 16.11], [-9.53, -5.05, 16.11], [-7.14, -3.37, 16.11], [-7.14, -5.05, 18.49], [-7.14, -1.68, 18.49], [-9.53, -6.74, 18.49], [-9.5, -1.7, 20.85], [-9.52, -5.04, 20.85], [-7.14, -3.37, 20.91], [-7.1, -5.21, 23.16], [-7.21, -1.59, 23.35], [-9.5, -6.72, 23.09], [-9.52, 4.9, 6.66], [-9.52, 1.82, 6.65], [-7.14, 3.36, 6.66], [-7.14, 1.7, 8.99], [-7.15, 5.04, 8.98], [-9.53, 0.0, 8.9], [-9.53, 5.05, 11.35], [-9.53, 1.68, 11.35], [-7.14, 3.37, 11.35], [-7.14, 1.68, 13.73], [-7.14, 5.05, 13.73], [-9.53, 0.0, 13.73], [-9.53, 5.05, 16.11], [-9.53, 1.68, 16.11], [-7.14, 3.37, 16.11], [-7.14, 1.68, 18.49], [-7.14, 5.05, 18.49], [-9.53, 0.0, 18.49], [-9.53, 5.05, 20.87], [-9.57, 1.69, 20.88], [-7.15, 3.38, 20.91], [-7.17, 1.57, 23.17], [-11.89, -8.32, 23.27], [-9.53, -0.02, 23.11], [-4.76, -1.83, 6.66], [-4.76, -4.91, 6.65], [-2.38, -3.37, 6.66], [-2.38, -5.04, 8.99], [-2.38, -1.7, 8.98], [-4.76, -6.74, 8.9], [-4.76, -1.68, 11.35], [-4.76, -5.05, 11.35], [-2.38, -3.37, 11.35], [-2.38, -5.05, 13.73], [-2.38, -1.68, 13.73], [-4.76, -6.74, 13.73], [-4.76, -1.68, 16.11], [-4.76, -5.05, 16.11], [-2.38, -3.37, 16.11], [-2.38, -5.05, 18.49], [-2.38, -1.68, 18.49], [-4.76, -6.74, 18.49], [-4.78, -1.7, 20.87], [-4.71, -5.04, 20.86], [-2.38, -3.36, 20.93], [-2.34, -5.2, 23.53], [-2.39, -1.57, 23.24], [-4.72, -6.77, 23.05], [-9.52, -8.57, 6.66], [-4.76, 1.82, 6.65], [-7.14, -10.11, 6.66], [-7.14, -11.77, 8.99], [-7.15, -8.43, 8.98], [-4.76, 0.0, 8.9], [-9.53, -8.42, 11.35], [-4.76, 1.68, 11.35], [-7.14, -10.1, 11.35], [-2.38, 1.68, 13.73], [-7.14, -8.42, 13.73], [-4.76, 0.0, 13.73], [-9.53, -8.42, 16.11], [-4.76, 1.68, 16.11], [-7.14, -10.1, 16.11], [-7.14, -11.79, 18.49], [-7.14, -8.42, 18.49], [-4.76, 0.0, 18.49], [-9.5, -8.43, 20.88], [-4.76, 1.69, 20.87], [-7.16, -10.12, 20.94], [-2.46, 1.57, 23.33], [-7.11, -8.31, 23.45], [-4.82, -0.03, 23.12], [-4.76, -8.57, 6.66], [-4.76, -11.65, 6.65], [-11.9, -3.37, 6.66], [-11.91, -5.04, 8.99], [-11.91, -1.7, 8.98], [-0.0, 0.0, 8.9], [-4.76, -8.42, 11.35], [-4.76, -11.79, 11.35], [-11.91, -3.37, 11.35], [-11.91, -5.05, 13.73], [-11.91, -1.68, 13.73], [-4.76, -13.47, 13.73], [-4.76, -8.42, 16.11], [-4.76, -11.79, 16.11], [-11.91, -3.37, 16.11], [-11.91, -5.05, 18.49], [-11.91, -1.68, 18.49], [-4.76, -13.47, 18.49], [-4.8, -8.46, 20.84], [-4.79, -11.77, 20.87], [-11.91, -3.39, 20.88], [-11.91, -5.16, 23.25], [-11.9, -1.56, 23.09], [-4.79, -13.45, 23.12], [-3.39, -4.81, 47.11], [-4.99, 2.17, 47.11], [-1.41, 0.96, 46.84], [-2.21, -1.36, 46.84], [-11.34, 0.92, 45.64], [-3.25, 1.94, 45.48], [-9.91, 4.4, 45.48], [-4.2, -1.32, 45.28], [-7.77, -9.55, 44.06], [-10.13, 2.42, 44.07], [-4.3, -3.14, 43.79], [-4.09, 0.5, 43.79], [-6.47, -11.86, 41.18], [-1.9, -2.03, 41.19], [-2.99, -5.44, 40.95], [-5.38, 2.79, 40.94], [-1.8, -0.21, 39.68], [-2.75, -3.47, 39.5], [-5.62, 0.82, 39.51], [-8.96, 2.05, 39.37], [-4.58, -2.49, 38.12], [-3.79, -0.15, 38.13], [-7.39, -10.2, 37.9], [-10.5, 3.09, 37.88], [-3.35, -4.76, 35.38], [-5.01, 2.14, 35.38], [-1.4, 0.97, 35.13], [-2.19, -1.36, 35.14], [-11.33, 0.92, 33.9], [-3.25, 1.95, 33.76], [-9.89, 4.39, 33.76], [-4.18, -1.33, 33.58], [-7.76, -9.55, 32.33], [-10.14, 2.42, 32.33], [-4.28, -3.14, 32.08], [-4.09, 0.49, 32.09], [-6.49, -11.77, 29.46], [-1.94, -2.04, 29.54], [-3.03, -5.45, 29.15], [-5.37, 2.8, 29.16], [-1.82, -0.2, 28.06], [-2.8, -3.42, 27.81], [-5.59, 0.84, 27.74], [-8.96, 2.07, 27.58], [-4.58, -2.44, 26.41], [-3.72, -0.13, 26.42], [-7.39, -10.13, 26.07], [-10.57, 3.14, 26.13], [-8.15, -7.05, 47.11], [-9.76, -0.07, 47.11], [-6.18, -1.28, 46.84], [-6.97, -3.61, 46.84], [-6.57, -8.06, 45.64], [-8.01, -0.3, 45.48], [-5.14, -4.58, 45.48], [-8.96, -3.57, 45.28], [-7.77, 1.67, 44.06], [-5.37, -6.56, 44.07], [-9.06, -5.39, 43.79], [-8.86, -1.75, 43.79], [-6.47, -0.64, 41.18], [-6.66, -4.27, 41.19], [-7.76, -7.68, 40.95], [-10.14, 0.55, 40.94], [-6.56, -2.46, 39.68], [-7.51, -5.72, 39.5], [-10.39, -1.42, 39.51], [-4.19, -6.93, 39.37], [-9.34, -4.73, 38.12], [-8.55, -2.4, 38.13], [-7.39, 1.03, 37.9], [-5.74, -5.89, 37.88], [-8.12, -7.01, 35.38], [-9.77, -0.1, 35.38], [-6.17, -1.28, 35.13], [-6.96, -3.61, 35.14], [-6.57, -8.06, 33.9], [-8.01, -0.3, 33.76], [-5.12, -4.59, 33.76], [-8.94, -3.57, 33.58], [-7.76, 1.67, 32.33], [-5.37, -6.56, 32.33], [-9.05, -5.39, 32.08], [-8.85, -1.75, 32.09], [-6.47, -0.59, 29.43], [-6.7, -4.22, 29.52], [-7.76, -7.71, 29.2], [-10.17, 0.58, 29.13], [-6.59, -2.44, 27.97], [-7.58, -5.68, 27.86], [-10.41, -1.38, 27.71], [-4.25, -6.9, 27.55], [-9.39, -4.76, 26.45], [-8.56, -2.45, 26.41], [-7.38, 1.02, 26.12], [-5.93, -5.92, 26.14], [-8.15, 4.17, 47.11], [-4.99, -9.05, 47.11], [-10.94, -3.53, 46.84], [-11.74, -5.85, 46.84], [-6.57, 3.17, 45.64], [-12.77, -2.55, 45.48], [-9.91, -6.83, 45.48], [-13.72, -5.81, 45.28], [-3.01, -7.31, 44.06], [-10.13, -8.81, 44.07], [-9.06, 5.84, 43.79], [-4.09, -10.73, 43.79], [-11.23, -2.88, 41.18], [-11.42, -6.52, 41.19], [-7.76, 3.54, 40.95], [-5.38, -8.43, 40.94], [-11.33, -4.7, 39.68], [-12.27, -7.96, 39.5], [-5.62, -10.4, 39.51], [-8.96, -9.17, 39.37], [-9.34, 6.49, 38.12], [-13.31, -4.64, 38.13], [-12.15, -1.22, 37.9], [-10.5, -8.13, 37.88], [-8.12, 4.22, 35.38], [-5.01, -9.09, 35.38], [-10.93, -3.52, 35.13], [-11.72, -5.86, 35.14], [-6.57, 3.17, 33.9], [-12.77, -2.54, 33.76], [-9.89, -6.84, 33.76], [-13.7, -5.82, 33.58], [-2.99, -7.31, 32.33], [-10.14, -8.81, 32.33], [-9.05, 5.84, 32.08], [-4.09, -10.74, 32.09], [-11.27, -2.79, 29.42], [-11.43, -6.45, 29.56], [-7.75, 3.5, 29.21], [-5.38, -8.41, 29.14], [-11.36, -4.67, 28.01], [-12.32, -7.92, 27.91], [-5.61, -10.4, 27.73], [-8.99, -9.14, 27.59], [-9.38, 6.42, 26.49], [-13.32, -4.73, 26.42], [-12.15, -1.09, 26.07], [-10.6, -8.05, 26.21]], "relaxed_positions_A": [[-9.52, -1.83, 6.66], [-9.52, -4.91, 6.65], [-7.14, -3.37, 6.66], [-7.14, -5.04, 8.99], [-7.15, -1.7, 8.98], [-9.53, -6.74, 8.9], [-9.53, -1.68, 11.35], [-9.53, -5.05, 11.35], [-7.14, -3.37, 11.35], [-7.14, -5.05, 13.73], [-7.14, -1.68, 13.73], [-9.53, -6.74, 13.73], [-9.53, -1.68, 16.11], [-9.53, -5.05, 16.11], [-7.14, -3.37, 16.11], [-7.14, -5.05, 18.49], [-7.14, -1.68, 18.49], [-9.53, -6.74, 18.49], [-9.5, -1.69, 20.86], [-9.52, -5.05, 20.85], [-7.13, -3.37, 20.93], [-7.1, -5.2, 23.15], [-7.2, -1.62, 23.33], [-9.49, -6.72, 23.15], [-9.52, 4.9, 6.66], [-9.52, 1.82, 6.65], [-7.14, 3.36, 6.66], [-7.14, 1.7, 8.99], [-7.15, 5.04, 8.98], [-9.53, 0.0, 8.9], [-9.53, 5.05, 11.35], [-9.53, 1.68, 11.35], [-7.14, 3.37, 11.35], [-7.14, 1.68, 13.73], [-7.14, 5.05, 13.73], [-9.53, 0.0, 13.73], [-9.53, 5.05, 16.11], [-9.53, 1.68, 16.11], [-7.14, 3.37, 16.11], [-7.14, 1.68, 18.49], [-7.14, 5.05, 18.49], [-9.53, 0.0, 18.49], [-9.53, 5.05, 20.87], [-9.56, 1.68, 20.89], [-7.15, 3.38, 20.92], [-7.17, 1.58, 23.17], [-11.89, -8.32, 23.25], [-9.52, -0.02, 23.18], [-4.76, -1.83, 6.66], [-4.76, -4.91, 6.65], [-2.38, -3.37, 6.66], [-2.38, -5.04, 8.99], [-2.38, -1.7, 8.98], [-4.76, -6.74, 8.9], [-4.76, -1.68, 11.35], [-4.76, -5.05, 11.35], [-2.38, -3.37, 11.35], [-2.38, -5.05, 13.73], [-2.38, -1.68, 13.73], [-4.76, -6.74, 13.73], [-4.76, -1.68, 16.11], [-4.76, -5.05, 16.11], [-2.38, -3.37, 16.11], [-2.38, -5.05, 18.49], [-2.38, -1.68, 18.49], [-4.76, -6.74, 18.49], [-4.78, -1.69, 20.88], [-4.71, -5.05, 20.87], [-2.38, -3.36, 20.96], [-2.33, -5.16, 23.48], [-2.4, -1.58, 23.24], [-4.7, -6.75, 23.12], [-9.52, -8.57, 6.66], [-4.76, 1.82, 6.65], [-7.14, -10.11, 6.66], [-7.14, -11.77, 8.99], [-7.15, -8.43, 8.98], [-4.76, 0.0, 8.9], [-9.53, -8.42, 11.35], [-4.76, 1.68, 11.35], [-7.14, -10.1, 11.35], [-2.38, 1.68, 13.73], [-7.14, -8.42, 13.73], [-4.76, 0.0, 13.73], [-9.53, -8.42, 16.11], [-4.76, 1.68, 16.11], [-7.14, -10.1, 16.11], [-7.14, -11.79, 18.49], [-7.14, -8.42, 18.49], [-4.76, 0.0, 18.49], [-9.5, -8.42, 20.88], [-4.77, 1.68, 20.87], [-7.16, -10.11, 20.97], [-2.45, 1.6, 23.31], [-7.1, -8.33, 23.43], [-4.83, -0.03, 23.2], [-4.76, -8.57, 6.66], [-4.76, -11.65, 6.65], [-11.9, -3.37, 6.66], [-11.91, -5.04, 8.99], [-11.91, -1.7, 8.98], [-0.0, 0.0, 8.9], [-4.76, -8.42, 11.35], [-4.76, -11.79, 11.35], [-11.91, -3.37, 11.35], [-11.91, -5.05, 13.73], [-11.91, -1.68, 13.73], [-4.76, -13.47, 13.73], [-4.76, -8.42, 16.11], [-4.76, -11.79, 16.11], [-11.91, -3.37, 16.11], [-11.91, -5.05, 18.49], [-11.91, -1.68, 18.49], [-4.76, -13.47, 18.49], [-4.8, -8.44, 20.85], [-4.78, -11.78, 20.86], [-11.9, -3.39, 20.89], [-11.9, -5.13, 23.24], [-11.89, -1.56, 23.08], [-4.79, -13.44, 23.17], [-3.38, -4.81, 47.08], [-4.98, 2.18, 47.09], [-1.4, 0.96, 46.82], [-2.2, -1.36, 46.82], [-11.32, 0.93, 45.62], [-3.23, 1.95, 45.45], [-9.89, 4.4, 45.46], [-4.19, -1.32, 45.25], [-7.76, -9.55, 44.04], [-10.12, 2.42, 44.04], [-4.29, -3.14, 43.77], [-4.08, 0.5, 43.77], [-6.46, -11.86, 41.15], [-1.89, -2.02, 41.16], [-2.98, -5.44, 40.92], [-5.37, 2.8, 40.91], [-1.79, -0.21, 39.66], [-2.73, -3.47, 39.48], [-5.61, 0.83, 39.49], [-8.94, 2.06, 39.34], [-4.57, -2.49, 38.1], [-3.77, -0.15, 38.11], [-7.38, -10.2, 37.87], [-10.49, 3.1, 37.86], [-3.34, -4.76, 35.35], [-4.99, 2.14, 35.36], [-1.39, 0.97, 35.11], [-2.18, -1.36, 35.12], [-11.32, 0.93, 33.88], [-3.23, 1.95, 33.73], [-9.87, 4.39, 33.74], [-4.17, -1.33, 33.56], [-7.75, -9.55, 32.3], [-10.12, 2.42, 32.3], [-4.27, -3.14, 32.06], [-4.08, 0.49, 32.06], [-6.5, -11.77, 29.46], [-1.91, -2.04, 29.52], [-3.03, -5.44, 29.15], [-5.39, 2.8, 29.16], [-1.83, -0.19, 28.04], [-2.8, -3.42, 27.81], [-5.61, 0.85, 27.71], [-8.97, 2.07, 27.55], [-4.6, -2.45, 26.4], [-3.75, -0.14, 26.38], [-7.38, -10.16, 26.1], [-10.6, 3.13, 26.13], [-8.14, -7.05, 47.08], [-9.74, -0.07, 47.09], [-6.17, -1.28, 46.82], [-6.96, -3.6, 46.82], [-6.56, -8.05, 45.62], [-8.0, -0.3, 45.45], [-5.13, -4.58, 45.46], [-8.95, -3.56, 45.25], [-7.76, 1.68, 44.04], [-5.36, -6.56, 44.04], [-9.05, -5.38, 43.77], [-8.85, -1.75, 43.77], [-6.46, -0.64, 41.15], [-6.65, -4.27, 41.16], [-7.74, -7.68, 40.92], [-10.13, 0.55, 40.91], [-6.55, -2.45, 39.66], [-7.5, -5.72, 39.48], [-10.37, -1.42, 39.49], [-4.18, -6.93, 39.34], [-9.33, -4.73, 38.1], [-8.54, -2.4, 38.11], [-7.38, 1.03, 37.87], [-5.73, -5.88, 37.86], [-8.1, -7.01, 35.35], [-9.76, -0.1, 35.36], [-6.15, -1.27, 35.11], [-6.95, -3.61, 35.12], [-6.55, -8.05, 33.88], [-8.0, -0.29, 33.73], [-5.11, -4.59, 33.74], [-8.93, -3.57, 33.56], [-7.75, 1.68, 32.3], [-5.36, -6.56, 32.3], [-9.03, -5.39, 32.06], [-8.84, -1.75, 32.06], [-6.45, -0.58, 29.42], [-6.68, -4.22, 29.51], [-7.77, -7.71, 29.21], [-10.19, 0.6, 29.14], [-6.58, -2.43, 27.98], [-7.56, -5.69, 27.86], [-10.41, -1.37, 27.71], [-4.25, -6.9, 27.53], [-9.4, -4.74, 26.47], [-8.56, -2.43, 26.41], [-7.41, 0.98, 26.1], [-5.93, -5.94, 26.12], [-8.14, 4.17, 47.08], [-4.98, -9.05, 47.09], [-10.93, -3.53, 46.82], [-11.73, -5.85, 46.82], [-6.56, 3.17, 45.62], [-12.76, -2.54, 45.45], [-9.89, -6.83, 45.46], [-13.71, -5.81, 45.25], [-3.0, -7.31, 44.04], [-10.12, -8.8, 44.04], [-9.05, 5.84, 43.77], [-4.08, -10.73, 43.77], [-11.22, -2.88, 41.15], [-11.41, -6.51, 41.16], [-7.74, 3.55, 40.92], [-5.37, -8.43, 40.91], [-11.31, -4.7, 39.66], [-12.26, -7.96, 39.48], [-5.61, -10.4, 39.49], [-8.94, -9.17, 39.34], [-9.33, 6.49, 38.1], [-13.3, -4.64, 38.11], [-12.14, -1.22, 37.87], [-10.49, -8.13, 37.86], [-8.1, 4.22, 35.35], [-4.99, -9.08, 35.36], [-10.92, -3.52, 35.11], [-11.71, -5.85, 35.12], [-6.55, 3.17, 33.88], [-12.76, -2.54, 33.73], [-9.87, -6.84, 33.74], [-13.69, -5.82, 33.56], [-2.98, -7.3, 32.3], [-10.12, -8.8, 32.3], [-9.03, 5.84, 32.06], [-4.08, -10.73, 32.06], [-11.28, -2.77, 29.42], [-11.41, -6.46, 29.57], [-7.75, 3.49, 29.2], [-5.39, -8.4, 29.14], [-11.36, -4.67, 28.03], [-12.32, -7.92, 27.91], [-5.61, -10.39, 27.75], [-8.99, -9.14, 27.58], [-9.37, 6.45, 26.46], [-13.31, -4.7, 26.43], [-12.14, -1.09, 26.05], [-10.6, -8.04, 26.2]], "largest_force_eV_per_A": 0.016}, "run_times": ["structure search with the learned potential PET-MAD and D3 (264 atoms): 563 s on 16 vCPUs (AMD EPYC).", "r²SCAN+rVV10 potentials and edges of a bulk crystal in our DFT code, 2 runs (3 to 24 atoms): 4 to 32 s each on 16 vCPUs (AMD EPYC, Intel Xeon).", "HSE06 band edges of a bulk crystal in our DFT code (3 atoms): 5 s on 16 vCPUs (AMD EPYC).", "HSE06 band edges of a bulk crystal in our DFT code (24 atoms): 33 s on 60 vCPUs (Intel Xeon).", "r²SCAN+rVV10 relaxation of a slab in our DFT code, 3 runs (120 to 264 atoms): 343 to 2,157 s each on 16 vCPUs (Intel Xeon).", "r²SCAN+rVV10 single point of a slab in our DFT code, 3 runs (120 to 264 atoms): 93 to 1,907 s each on 16 vCPUs (Intel Xeon)."]}